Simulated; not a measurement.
{"series": "Selective deposition: each precursor on a layer of SiMe₃(NMe₂) [(dimethylamino)trimethylsilane] on hydroxylated monoclinic ZrO₂(-111), with 4.5 bridging OH per nm²", "what_changes": "the precursor", "about": "These values are gathered from the members' own records, and the series may have further members that aren't given here. A pair of members is compared in the methods that have both. The methods disagree on it if two put it in opposite orders, each by more than any stated margin, and it's otherwise too close to tell if one is within that margin. Signs are counted likewise. A percentage is null where the mean size is within the margin. Agreement between methods doesn't show that they're right.", "quantities": [{"quantity": "the whole precursor's adsorption energy on the full layer, in eV", "methods_and_checks": ["Plane-wave PAW DFT on slabs in the DFT code. Learned potentials proposed the structures, r²SCAN+rVV10 converged them, and any other method is a single point on those. Energies have no zero-point terms. Each member has the fastest of its searched reactions, by transition-state theory at 250 °C and 10 Pa, so the sort can change along the series. A product can fall back until its by-product leaves, or until a further step uses it up, which is assumed to take a second. An H atom that splits off an arriving molecule on a metal is assumed not to return. The layer is one packing in a small periodic cell, on an ideal slab, and a missing molecule repeats in every cell. A real layer has a range of gaps, and boundaries and dirt, and can spread aside to make room. A co-reactant can also change it, as by hydrolysing a silane's remaining ligands. So these numbers don't say whether a real film grows. No barrier in a layer has been checked against a measurement. Forty cases on layers were searched again, from another seed and with twice the effort. In r²SCAN+rVV10, 76 bound states moved by 0.06 eV on average (5% of the binding), and three were lower by 0.2 to 0.9 eV. 126 reactions' tops moved by 0.15 eV (13% of their mean distance from the gas's level): 12 were lower by 0.2 to 1.3 eV, and 14 higher by 0.2 to 1.0. So the fastest rate at 250 °C moved over a hundredfold on 17 of 75 faces. Both searches share their potentials and their rules for sites, and can miss the same path. These are calculated steps on ideal slabs, and no forecast of whether or where a film grows, even where the methods agree. A rule that we built on such steps called 22 of 50 published cases of selective deposition rightly (44%), where always saying “no selectivity” gets 25."], "members": [{"member": "Hf(NMe₂)₄ [tetrakis(dimethylamido)hafnium]", "r²SCAN+rVV10": -0.7, "rev-vdW-DF2": -0.62, "optB88-vdW": -0.92, "HSE06-D3(BJ)": -0.78, "ωB97M-V": -0.78}, {"member": "HfCl₄ [hafnium tetrachloride]", "r²SCAN+rVV10": -0.35, "rev-vdW-DF2": -0.3, "optB88-vdW": -0.46, "HSE06-D3(BJ)": -0.47, "ωB97M-V": -0.4}, {"member": "MoO₂Cl₂ [dichlorodioxomolybdenum]", "r²SCAN+rVV10": -0.29, "rev-vdW-DF2": -0.25, "optB88-vdW": -0.38, "HSE06-D3(BJ)": -0.41, "ωB97M-V": -0.31}, {"member": "Zr(NMe₂)₄ [tetrakis(dimethylamido)zirconium]", "r²SCAN+rVV10": -0.71, "rev-vdW-DF2": -0.63, "optB88-vdW": -0.93, "HSE06-D3(BJ)": -0.8, "ωB97M-V": -0.8}]}, {"quantity": "the energy of the fastest reaction's top on the full layer, from the reactants, in eV", "methods_and_checks": ["Plane-wave PAW DFT on slabs in the DFT code. Learned potentials proposed the structures, r²SCAN+rVV10 converged them, and any other method is a single point on those. Energies have no zero-point terms. Each member has the fastest of its searched reactions, by transition-state theory at 250 °C and 10 Pa, so the sort can change along the series. A product can fall back until its by-product leaves, or until a further step uses it up, which is assumed to take a second. An H atom that splits off an arriving molecule on a metal is assumed not to return. The layer is one packing in a small periodic cell, on an ideal slab, and a missing molecule repeats in every cell. A real layer has a range of gaps, and boundaries and dirt, and can spread aside to make room. A co-reactant can also change it, as by hydrolysing a silane's remaining ligands. So these numbers don't say whether a real film grows. No barrier in a layer has been checked against a measurement. Forty cases on layers were searched again, from another seed and with twice the effort. In r²SCAN+rVV10, 76 bound states moved by 0.06 eV on average (5% of the binding), and three were lower by 0.2 to 0.9 eV. 126 reactions' tops moved by 0.15 eV (13% of their mean distance from the gas's level): 12 were lower by 0.2 to 1.3 eV, and 14 higher by 0.2 to 1.0. So the fastest rate at 250 °C moved over a hundredfold on 17 of 75 faces. Both searches share their potentials and their rules for sites, and can miss the same path. These are calculated steps on ideal slabs, and no forecast of whether or where a film grows, even where the methods agree. A rule that we built on such steps called 22 of 50 published cases of selective deposition rightly (44%), where always saying “no selectivity” gets 25."], "members": [{"member": "Hf(NMe₂)₄ [tetrakis(dimethylamido)hafnium]", "note": "O–H* + Hf(NMe₂)₄ → O–Hf(NMe₂)₃* + HNMe₂. Its top is a constrained structure, and no saddle. Somewhere on its path other bonds changed too, or an inhibitor was pushed up.", "rev-vdW-DF2": 3.48, "optB88-vdW": 3.11, "HSE06-D3(BJ)": 3.09, "ωB97M-V": 3.03}, {"member": "HfCl₄ [hafnium tetrachloride]", "note": "O–[C₃H₉Si]* + HfCl₄ → O–HfCl₃* + [C₃H₉Si]Cl, where the inhibitor's group is in square brackets. Its top is a constrained structure, and no saddle. Somewhere on its path other bonds changed too, or an inhibitor was pushed up.", "r²SCAN+rVV10": 0.47, "rev-vdW-DF2": 0.68, "optB88-vdW": 0.48, "HSE06-D3(BJ)": 0.32, "ωB97M-V": 0.35}, {"member": "MoO₂Cl₂ [dichlorodioxomolybdenum]", "note": "O–[C₃H₉Si]* + MoO₂Cl₂ → O–MoO₂Cl* + [C₃H₉Si]Cl, where the inhibitor's group is in square brackets. Its top is a constrained structure, and no saddle.", "r²SCAN+rVV10": 0.61, "rev-vdW-DF2": 0.86, "optB88-vdW": 0.65, "HSE06-D3(BJ)": 0.44, "ωB97M-V": 0.55}, {"member": "Zr(NMe₂)₄ [tetrakis(dimethylamido)zirconium]", "note": "Zr(NMe₂)₄ → Zr(NMe₂)₃* + NMe₂*. Its top is a constrained structure, and no saddle. Somewhere on its path other bonds changed too, or an inhibitor was pushed up.", "r²SCAN+rVV10": 2.67, "rev-vdW-DF2": 3.11, "optB88-vdW": 2.71, "HSE06-D3(BJ)": 2.64, "ωB97M-V": 2.44}]}, {"quantity": "the whole precursor's adsorption energy on the layer with one molecule missing, in eV", "methods_and_checks": ["Plane-wave PAW DFT on slabs in the DFT code. Learned potentials proposed the structures, r²SCAN+rVV10 converged them, and any other method is a single point on those. Energies have no zero-point terms. Each member has the fastest of its searched reactions, by transition-state theory at 250 °C and 10 Pa, so the sort can change along the series. A product can fall back until its by-product leaves, or until a further step uses it up, which is assumed to take a second. An H atom that splits off an arriving molecule on a metal is assumed not to return. The layer is one packing in a small periodic cell, on an ideal slab, and a missing molecule repeats in every cell. A real layer has a range of gaps, and boundaries and dirt, and can spread aside to make room. A co-reactant can also change it, as by hydrolysing a silane's remaining ligands. So these numbers don't say whether a real film grows. No barrier in a layer has been checked against a measurement. Forty cases on layers were searched again, from another seed and with twice the effort. In r²SCAN+rVV10, 76 bound states moved by 0.06 eV on average (5% of the binding), and three were lower by 0.2 to 0.9 eV. 126 reactions' tops moved by 0.15 eV (13% of their mean distance from the gas's level): 12 were lower by 0.2 to 1.3 eV, and 14 higher by 0.2 to 1.0. So the fastest rate at 250 °C moved over a hundredfold on 17 of 75 faces. Both searches share their potentials and their rules for sites, and can miss the same path. These are calculated steps on ideal slabs, and no forecast of whether or where a film grows, even where the methods agree. A rule that we built on such steps called 22 of 50 published cases of selective deposition rightly (44%), where always saying “no selectivity” gets 25."], "members": [{"member": "Hf(NMe₂)₄ [tetrakis(dimethylamido)hafnium]", "r²SCAN+rVV10": -0.87, "rev-vdW-DF2": -0.46, "optB88-vdW": -0.95, "HSE06-D3(BJ)": -1.02, "ωB97M-V": -1.07}, {"member": "HfCl₄ [hafnium tetrachloride]", "r²SCAN+rVV10": -2.27, "rev-vdW-DF2": -1.73, "optB88-vdW": -1.96, "HSE06-D3(BJ)": -2.56, "ωB97M-V": -2.6}, {"member": "MoO₂Cl₂ [dichlorodioxomolybdenum]", "r²SCAN+rVV10": -1.94, "rev-vdW-DF2": -1.67, "optB88-vdW": -1.93, "HSE06-D3(BJ)": -2.25, "ωB97M-V": -1.94}, {"member": "Zr(NMe₂)₄ [tetrakis(dimethylamido)zirconium]", "r²SCAN+rVV10": -1.22, "rev-vdW-DF2": -0.73, "optB88-vdW": -1.23, "HSE06-D3(BJ)": -1.34, "ωB97M-V": -1.48}]}, {"quantity": "the energy of the fastest reaction's top on the layer with one molecule missing, from the reactants, in eV", "methods_and_checks": ["Plane-wave PAW DFT on slabs in the DFT code. Learned potentials proposed the structures, r²SCAN+rVV10 converged them, and any other method is a single point on those. Energies have no zero-point terms. Each member has the fastest of its searched reactions, by transition-state theory at 250 °C and 10 Pa, so the sort can change along the series. A product can fall back until its by-product leaves, or until a further step uses it up, which is assumed to take a second. An H atom that splits off an arriving molecule on a metal is assumed not to return. The layer is one packing in a small periodic cell, on an ideal slab, and a missing molecule repeats in every cell. A real layer has a range of gaps, and boundaries and dirt, and can spread aside to make room. A co-reactant can also change it, as by hydrolysing a silane's remaining ligands. So these numbers don't say whether a real film grows. No barrier in a layer has been checked against a measurement. Forty cases on layers were searched again, from another seed and with twice the effort. In r²SCAN+rVV10, 76 bound states moved by 0.06 eV on average (5% of the binding), and three were lower by 0.2 to 0.9 eV. 126 reactions' tops moved by 0.15 eV (13% of their mean distance from the gas's level): 12 were lower by 0.2 to 1.3 eV, and 14 higher by 0.2 to 1.0. So the fastest rate at 250 °C moved over a hundredfold on 17 of 75 faces. Both searches share their potentials and their rules for sites, and can miss the same path. These are calculated steps on ideal slabs, and no forecast of whether or where a film grows, even where the methods agree. A rule that we built on such steps called 22 of 50 published cases of selective deposition rightly (44%), where always saying “no selectivity” gets 25."], "members": [{"member": "Hf(NMe₂)₄ [tetrakis(dimethylamido)hafnium]", "note": "O–H* + Hf(NMe₂)₄ → O–Hf(NMe₂)₃* + HNMe₂. Somewhere on its path other bonds changed too, or an inhibitor was pushed up.", "r²SCAN+rVV10": -0.41, "rev-vdW-DF2": -0.03, "optB88-vdW": -0.49, "HSE06-D3(BJ)": -0.57, "ωB97M-V": -0.51}, {"member": "HfCl₄ [hafnium tetrachloride]", "note": "O–H* + HfCl₄ → O–HfCl₃* + HCl. Somewhere on its path other bonds changed too, or an inhibitor was pushed up.", "r²SCAN+rVV10": -1.56, "rev-vdW-DF2": -1.11, "optB88-vdW": -1.39, "HSE06-D3(BJ)": -1.77, "ωB97M-V": -1.77}, {"member": "MoO₂Cl₂ [dichlorodioxomolybdenum]", "note": "O–H* + MoO₂Cl₂ → O–MoO₂Cl* + HCl. Its top is a constrained structure, and no saddle. Somewhere on its path other bonds changed too, or an inhibitor was pushed up. Its products apart lie higher still.", "r²SCAN+rVV10": -2.06, "rev-vdW-DF2": -1.64, "optB88-vdW": -1.87, "HSE06-D3(BJ)": -2.18, "ωB97M-V": -2.04}, {"member": "Zr(NMe₂)₄ [tetrakis(dimethylamido)zirconium]", "note": "O–H* + Zr(NMe₂)₄ → O–Zr(NMe₂)₃* + HNMe₂. Somewhere on its path other bonds changed too, or an inhibitor was pushed up.", "r²SCAN+rVV10": -0.72, "rev-vdW-DF2": -0.26, "optB88-vdW": -0.74, "HSE06-D3(BJ)": -0.9, "ωB97M-V": -0.95}]}]}